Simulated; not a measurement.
{"material": "P6₃/m Ba₄Ta₂O₉(10-10) on Pnma LaLuO₃(001)", "family": "junctions of semiconductors and insulators", "design": {"substrate": "LaLuO3", "film": "Ba4Ta2O9", "fit": 1}, "method": "One abrupt interface between two stoichiometric slabs in vacuum, at 0 K, with the film strained to the substrate. Indices are on the axes of each space group's standard setting. Each crystal was relaxed beforehand in r²SCAN+rVV10 in VASP. The learned potential PET-MAD ranked its faces and endings, and with D3 chose the arrangement, and but for magnetic metals and some other magnets set the film's thinning and inner displacements and each slab's far face, which DFT holds as they are. r²SCAN+rVV10 in our DFT code (PAW, 480 eV, dipole correction) relaxed up to 6 Å on each side of the interface, and the same atoms of each slab alone, for up to three pairs of endings. The values are those of the pair with the highest work of separation less the cost of its two cuts, which is the potential's less what the bare slabs gain in DFT. Band edges are those of the unstrained bulk crystals in HSE06, plus any spin–orbit shift from r²SCAN in VASP, lined up by the atoms' potentials in each slab's middle, and followed to the interface along any field there.", "check_against_measurements": {"summary": "The valence offsets were compared with published measurements on 103 pairs, whatever face was measured, and the conduction offsets on 40, many of them derived from measured gaps. They were 0.91 and 0.93 eV off (root mean square). Half of the valence offsets were within 0.38 eV, but 19 missed by over 1 eV, and the worst by 3.9 eV. Sorted afterwards, those with a face that is said to be made neutral by a partly filled plane, or with a warning of a field, did no better than predicting no change, and those with a gap of over 6 eV were about 1.2 eV off. The work and the dipole are unchecked. About a fifth of the library was added after this comparison: most of its magnets, ordered alloys and semimetals, every crystal of over 24 atoms, and those with Pr, Nd or a noble gas.", "properties": {"valence offset": {"bar": "missed, with a mean error in a change of 0.92 eV, against a bar of 0.35 and 1.76 for predicting no change", "least_change_taken_as_resolved": "0.95 eV"}, "conduction offset": {"bar": "missed, with a mean error in a change of 0.70 eV, against a bar of 0.35 and 1.42 for predicting no change", "least_change_taken_as_resolved": "0.95 eV"}}}, "known_limit": "Where our DFT code holds a lanthanide's 4f shell in the core, it uses pslibrary's PAW files with an added f projector. That projector was set by agreement with VASP, so a repeat in VASP isn't wholly independent.", "warnings": ["The 4f electrons of Lu are held in the core, as for a trivalent atom, by pslibrary's PAW files with an added f projector that was set by agreement with VASP.", "Only those faces of Ba₄Ta₂O₉ that have small cells were tried, so it may have one of lower energy.", "Nothing tests how far the two crystals would react in time, or whether this interface could be grown. Other faces, endings or oxygen contents can give very different values."], "caution": "Some of these results are doubtful; see the notes after them.", "substrate": {"formula": "LaLuO3", "space_group": "Pnma", "lattice_lengths_A": [5.956, 8.295, 5.778], "face": "(001)", "cells_in_the_ending": 1, "outer_planes_before_relaxing": "O₂, O at 0.5 Å, La₂Lu₂ at 1.1 Å, O at 1.8 Å", "on_the_relaxed_bare_face": "each element's outermost atom lies at a depth of 0.0 Å for O, 0.5 Å for La and 0.8 Å for Lu", "hse06_gap_eV": 6.56, "r2scan_rvv10_gap_without_spin_orbit_coupling_eV": 5.11, "spin_orbit_coupling_included": true, "bare_ionisation_energy_eV": 6.16, "bare_electron_affinity_eV": -0.4}, "film": {"formula": "Ba4Ta2O9", "space_group": "P6_3/m", "lattice_lengths_A": [6.069, 6.069, 16.417], "face": "(10-10)", "cells_in_the_ending": 1, "outer_planes_before_relaxing": "Ba₂O₂, O at 0.7 Å, O at 1.2 Å, Ta₂ at 1.8 Å (the cut goes through a plane of O₃, and leaves it partly filled, with O)", "on_the_relaxed_bare_face": "each element's outermost atom lies at a depth of 0.0 Å for O, 0.0 Å for Ba and 1.6 Å for Ta", "note": "The lattice lengths are the unstrained crystal's, and the bare levels the strained film's.", "hse06_gap_eV": 5.6, "r2scan_rvv10_gap_without_spin_orbit_coupling_eV": 4.56, "spin_orbit_coupling_included": true, "bare_ionisation_energy_eV": 4.61, "bare_electron_affinity_eV": -0.99}, "fit": "1 cell of Ba₄Ta₂O₉(10-10) on 2 of LaLuO₃(001), with [1-210] along [100], in 98.8 Å² and 260 atoms; the film is strained by +1.1% and −1.9% in the plane and +0.6% along its normal", "values": {"valence_offset_eV": 0.81, "conduction_offset_eV": -0.14, "work_of_separation_J_per_m2": 0.7, "shortest_distance_across_A": 2.37, "interface_dipole_eV": -0.73, "alignment": "between types I and II, as the two conduction edges are nearly level"}, "standard_errors": {}, "definitions": {"valence_offset_eV": "The film's valence edge less the substrate's.", "conduction_offset_eV": "The film's conduction edge less the substrate's.", "work_of_separation_J_per_m2": "The energy to part the interface into two relaxed slabs, with the film still strained.", "shortest_distance_across_A": "The shortest distance between an atom of the substrate and one of the film.", "interface_dipole_eV": "How far joining raises the film's levels against the substrate's, from where a common vacuum level puts them."}, "search": ["the learned potential PET-MAD, with D3's dispersion, relaxed 32 placings, and has a work of separation of 0.72 J/m² for this one", "LaLuO₃ ends, before relaxing and in one cell of its face, in O₂, O at 0.5 Å, La₂Lu₂ at 1.1 Å, O at 1.8 Å", "Ba₄Ta₂O₉ ends, before relaxing and in one cell of its face, in Ba₂O₂, O at 0.7 Å, O at 1.2 Å, Ta₂ at 1.8 Å (the cut goes through a plane of O₃, and leaves it partly filled, with O)"], "other_endings": [], "bonding": "shortest distance across 2.37 Å (O–La, the film's atom first); contacts within 1.17 times their covalent radii and 0.7 Å of both atoms' shortest: O–La 2.0 per nm² at 2.37–2.53 Å, Ba–O 4.0 per nm² at 2.66–3.03 Å", "structure": {"cell_A": [[5.956, 0.0, 0.0], [0.0, 16.59, 0.0], [0.0, 0.0, 57.6]], "symbols": "O O O La Lu Lu La O O O O O O La Lu Lu La O O O O O O La Lu Lu La O O O O O O La Lu Lu La O O O O O O La Lu Lu La O O O O O O La Lu Lu La O O O O O O La Lu Lu La O O O O O O La Lu Lu La O O O O O O La Lu Lu La O O O O O O La Lu Lu La O O O O O O La Lu Lu La O O O O O O La Lu Lu La O O O O O O La Lu Lu La O O O O O O La Lu Lu La O O O Ba Ba O O O O Ta Ta O O O O O Ba Ba Ba Ba O O O O O Ba Ba Ta Ta O O O O O O O O Ba Ba Ta Ta O O O O O Ba Ba Ba Ba O O O O O Ba Ba Ta Ta O O O O O O O O Ba Ba Ta Ta O O O O O Ba Ba Ba Ba O O O O O Ba Ba Ta Ta O O O O O O O O Ba Ba Ta Ta O O O O O Ba Ba Ba Ba O O O O O Ta Ta O O O O Ba Ba", "substrate_atoms": 140, "positions_from_the_learned_potential_A": [[2.16, 3.97, 7.01], [2.16, 0.17, 7.01], [0.39, 6.22, 7.41], [3.18, 2.07, 7.77], [0.2, 16.57, 7.89], [0.2, 4.17, 7.89], [2.84, 6.22, 7.6], [5.61, 2.07, 8.1], [4.22, 4.7, 8.95], [4.22, 7.74, 8.95], [1.04, 4.44, 9.76], [1.04, 7.99, 9.77], [2.7, 2.07, 10.02], [5.63, 6.22, 10.59], [3.0, 16.58, 10.69], [3.0, 4.16, 10.69], [0.31, 2.07, 10.82], [3.26, 6.22, 11.4], [4.75, 3.59, 11.87], [4.75, 0.56, 11.87], [1.8, 3.64, 12.47], [1.8, 0.51, 12.47], [0.28, 6.22, 12.93], [3.27, 2.07, 13.52], [0.0, 0.0, 13.6], [0.0, 4.15, 13.6], [2.69, 6.22, 13.68], [5.67, 2.07, 14.28], [4.15, 4.66, 14.73], [4.15, 7.78, 14.73], [1.18, 4.66, 15.36], [1.18, 7.78, 15.36], [2.7, 2.07, 15.82], [5.67, 6.22, 16.41], [2.98, 0.0, 16.49], [2.98, 4.15, 16.49], [0.29, 2.07, 16.57], [3.26, 6.22, 17.16], [4.78, 3.64, 17.62], [4.78, 0.51, 17.62], [1.8, 3.64, 18.25], [1.8, 0.51, 18.25], [0.28, 6.22, 18.71], [3.27, 2.07, 19.3], [0.0, 0.0, 19.38], [0.0, 4.15, 19.38], [2.69, 6.22, 19.46], [5.67, 2.07, 20.05], [4.15, 4.66, 20.51], [4.15, 7.78, 20.51], [1.22, 4.69, 21.11], [1.21, 7.75, 21.13], [2.7, 2.08, 21.59], [5.65, 6.21, 22.16], [2.96, 0.0, 22.31], [2.97, 4.12, 22.31], [0.34, 2.09, 22.3], [3.26, 6.21, 23.0], [4.96, 3.85, 23.16], [4.94, 0.37, 23.14], [1.74, 3.67, 24.05], [1.76, 0.45, 24.08], [0.35, 6.19, 24.91], [2.56, 2.08, 25.64], [5.73, 0.06, 25.0], [5.71, 4.09, 25.05], [2.79, 6.15, 25.25], [0.12, 2.08, 25.76], [3.84, 4.22, 26.04], [3.8, 8.09, 25.96], [2.16, 12.27, 7.01], [2.16, 8.47, 7.01], [0.39, 14.52, 7.41], [3.18, 10.37, 7.77], [0.2, 8.27, 7.89], [0.2, 12.47, 7.89], [2.84, 14.52, 7.6], [5.61, 10.37, 8.1], [4.22, 13.0, 8.95], [4.22, 16.03, 8.95], [1.04, 12.74, 9.76], [1.04, 16.29, 9.77], [2.7, 10.37, 10.02], [5.63, 14.51, 10.59], [3.0, 8.28, 10.69], [3.0, 12.46, 10.69], [0.31, 10.37, 10.82], [3.26, 14.52, 11.4], [4.75, 11.88, 11.87], [4.75, 8.86, 11.87], [1.8, 11.93, 12.47], [1.8, 8.81, 12.47], [0.28, 14.52, 12.93], [3.27, 10.37, 13.52], [0.0, 8.3, 13.6], [0.0, 12.44, 13.6], [2.69, 14.52, 13.68], [5.67, 10.37, 14.28], [4.15, 12.95, 14.73], [4.15, 16.08, 14.73], [1.18, 12.95, 15.36], [1.18, 16.08, 15.36], [2.7, 10.37, 15.82], [5.67, 14.52, 16.41], [2.98, 8.3, 16.49], [2.98, 12.44, 16.49], [0.29, 10.37, 16.57], [3.26, 14.52, 17.16], [4.78, 11.93, 17.62], [4.78, 8.81, 17.62], [1.8, 11.93, 18.25], [1.8, 8.81, 18.25], [0.28, 14.52, 18.71], [3.27, 10.37, 19.3], [0.0, 8.3, 19.38], [0.0, 12.44, 19.38], [2.69, 14.52, 19.46], [5.67, 10.37, 20.05], [4.15, 12.95, 20.51], [4.15, 16.08, 20.51], [1.21, 12.98, 21.13], [1.21, 16.05, 21.11], [2.71, 10.37, 21.61], [5.64, 14.52, 22.16], [2.98, 8.31, 22.32], [2.97, 12.45, 22.32], [0.35, 10.34, 22.35], [3.27, 14.52, 22.99], [4.96, 12.12, 23.18], [4.97, 8.56, 23.18], [1.84, 11.95, 24.16], [1.76, 8.88, 24.07], [0.25, 14.55, 24.76], [3.14, 10.38, 25.47], [5.77, 8.3, 25.08], [5.8, 12.41, 25.04], [2.64, 14.54, 25.32], [5.53, 10.36, 25.55], [3.97, 12.73, 26.08], [3.94, 16.42, 26.1], [1.89, 6.23, 50.59], [1.91, 10.03, 50.58], [4.4, 10.51, 50.57], [4.39, 5.76, 50.57], [0.13, 8.13, 49.91], [3.36, 8.13, 49.49], [4.87, 9.63, 49.0], [4.86, 6.63, 49.0], [0.53, 5.75, 48.53], [0.54, 10.5, 48.52], [3.63, 10.44, 47.8], [3.62, 5.82, 47.8], [5.12, 8.13, 47.43], [1.89, 8.14, 47.18], [1.91, 16.43, 46.82], [1.87, 3.99, 47.13], [1.88, 12.27, 47.13], [4.63, 16.43, 46.81], [0.35, 14.15, 46.44], [0.35, 2.11, 46.44], [3.3, 2.25, 45.95], [3.3, 14.02, 45.94], [4.83, 6.2, 45.46], [4.83, 10.08, 45.46], [4.89, 14.92, 45.46], [4.89, 1.34, 45.46], [1.51, 10.51, 45.32], [1.51, 5.76, 45.31], [0.34, 16.43, 44.77], [3.04, 8.14, 44.67], [3.6, 16.43, 44.44], [0.43, 8.13, 44.19], [5.22, 14.08, 43.78], [5.22, 2.19, 43.78], [1.87, 1.78, 43.65], [1.87, 14.49, 43.65], [1.87, 9.63, 43.66], [1.87, 6.64, 43.66], [3.5, 5.81, 43.18], [3.5, 10.46, 43.18], [0.66, 10.47, 42.49], [0.66, 5.8, 42.48], [2.14, 8.14, 42.14], [4.86, 8.14, 41.91], [4.83, 16.43, 41.89], [4.84, 3.99, 41.9], [4.85, 12.28, 41.9], [1.6, 16.43, 41.66], [3.07, 14.09, 41.31], [3.08, 2.17, 41.32], [0.23, 2.16, 40.62], [0.23, 14.11, 40.62], [1.86, 6.2, 40.15], [1.86, 10.08, 40.15], [1.86, 14.94, 40.14], [1.86, 1.33, 40.14], [4.47, 10.48, 40.03], [4.47, 5.79, 40.02], [3.31, 16.43, 39.61], [0.06, 8.14, 39.38], [0.69, 16.43, 39.13], [3.4, 8.13, 38.9], [2.24, 14.08, 38.49], [2.24, 2.19, 38.49], [4.85, 1.78, 38.36], [4.85, 14.49, 38.37], [4.85, 9.63, 38.38], [4.85, 6.64, 38.37], [0.52, 5.81, 37.89], [0.52, 10.46, 37.89], [3.64, 10.47, 37.2], [3.64, 5.8, 37.2], [5.12, 8.14, 36.86], [1.88, 8.14, 36.62], [1.85, 16.43, 36.6], [1.87, 3.99, 36.61], [1.87, 12.28, 36.61], [4.58, 16.43, 36.37], [0.09, 14.09, 36.03], [0.1, 2.17, 36.03], [3.21, 2.16, 35.34], [3.21, 14.11, 35.33], [4.84, 6.2, 34.86], [4.84, 10.08, 34.86], [4.84, 14.94, 34.85], [4.84, 1.33, 34.85], [1.49, 10.48, 34.74], [1.49, 5.79, 34.74], [0.32, 16.43, 34.28], [3.11, 8.14, 34.07], [3.67, 16.43, 33.84], [0.41, 8.14, 33.75], [5.18, 14.06, 33.19], [5.21, 2.24, 33.23], [1.89, 1.79, 33.06], [1.9, 14.47, 33.01], [1.83, 9.65, 33.05], [1.83, 6.64, 33.06], [3.41, 5.72, 32.58], [3.41, 10.57, 32.58], [0.42, 10.4, 32.07], [0.42, 5.9, 32.07], [2.09, 8.14, 31.71], [4.82, 8.14, 31.69], [4.89, 16.43, 31.36], [4.87, 4.01, 31.42], [4.86, 12.27, 31.37], [1.7, 16.37, 31.13], [3.16, 13.97, 30.38], [3.29, 2.09, 30.69], [0.43, 2.22, 30.3], [0.28, 14.13, 30.18], [1.83, 14.95, 29.47], [1.94, 1.3, 29.62], [3.29, 16.4, 29.07], [0.59, 16.52, 28.74], [1.82, 14.24, 27.7], [2.23, 2.22, 27.97], [4.94, 1.87, 28.13], [4.82, 14.51, 28.0]], "relaxed_positions_A": [[2.16, 3.97, 7.01], [2.16, 0.17, 7.01], [0.39, 6.22, 7.41], [3.18, 2.07, 7.77], [0.2, 16.57, 7.89], [0.2, 4.17, 7.89], [2.84, 6.22, 7.6], [5.61, 2.07, 8.1], [4.22, 4.7, 8.95], [4.22, 7.74, 8.95], [1.04, 4.44, 9.76], [1.04, 7.99, 9.77], [2.7, 2.07, 10.02], [5.63, 6.22, 10.59], [3.0, 16.58, 10.69], [3.0, 4.16, 10.69], [0.31, 2.07, 10.82], [3.26, 6.22, 11.4], [4.75, 3.59, 11.87], [4.75, 0.56, 11.87], [1.8, 3.64, 12.47], [1.8, 0.51, 12.47], [0.28, 6.22, 12.93], [3.27, 2.07, 13.52], [0.0, 0.0, 13.6], [0.0, 4.15, 13.6], [2.69, 6.22, 13.68], [5.67, 2.07, 14.28], [4.15, 4.66, 14.73], [4.15, 7.78, 14.73], [1.18, 4.66, 15.36], [1.18, 7.78, 15.36], [2.7, 2.07, 15.82], [5.67, 6.22, 16.41], [2.98, 0.0, 16.49], [2.98, 4.15, 16.49], [0.29, 2.07, 16.57], [3.26, 6.22, 17.16], [4.78, 3.64, 17.62], [4.78, 0.51, 17.62], [1.8, 3.64, 18.25], [1.8, 0.51, 18.25], [0.28, 6.22, 18.71], [3.27, 2.07, 19.3], [0.0, 0.0, 19.38], [0.0, 4.15, 19.38], [2.69, 6.22, 19.46], [5.67, 2.07, 20.05], [4.15, 4.66, 20.51], [4.15, 7.78, 20.51], [1.21, 4.68, 21.11], [1.2, 7.76, 21.12], [2.71, 2.07, 21.61], [5.67, 6.21, 22.16], [2.97, 0.0, 22.3], [2.98, 4.13, 22.29], [0.33, 2.09, 22.3], [3.26, 6.21, 22.97], [4.94, 3.85, 23.17], [4.93, 0.36, 23.16], [1.74, 3.7, 24.04], [1.76, 0.42, 24.06], [0.33, 6.19, 24.9], [2.59, 2.08, 25.6], [5.74, 0.06, 24.99], [5.73, 4.09, 25.04], [2.8, 6.16, 25.23], [0.11, 2.08, 25.7], [3.87, 4.23, 26.02], [3.83, 8.09, 25.95], [2.16, 12.27, 7.01], [2.16, 8.47, 7.01], [0.39, 14.52, 7.41], [3.18, 10.37, 7.77], [0.2, 8.27, 7.89], [0.2, 12.47, 7.89], [2.84, 14.52, 7.6], [5.61, 10.37, 8.1], [4.22, 13.0, 8.95], [4.22, 16.03, 8.95], [1.04, 12.74, 9.76], [1.04, 16.29, 9.77], [2.7, 10.37, 10.02], [5.63, 14.51, 10.59], [3.0, 8.28, 10.69], [3.0, 12.46, 10.69], [0.31, 10.37, 10.82], [3.26, 14.52, 11.4], [4.75, 11.88, 11.87], [4.75, 8.86, 11.87], [1.8, 11.93, 12.47], [1.8, 8.81, 12.47], [0.28, 14.52, 12.93], [3.27, 10.37, 13.52], [0.0, 8.3, 13.6], [0.0, 12.44, 13.6], [2.69, 14.52, 13.68], [5.67, 10.37, 14.28], [4.15, 12.95, 14.73], [4.15, 16.08, 14.73], [1.18, 12.95, 15.36], [1.18, 16.08, 15.36], [2.7, 10.37, 15.82], [5.67, 14.52, 16.41], [2.98, 8.3, 16.49], [2.98, 12.44, 16.49], [0.29, 10.37, 16.57], [3.26, 14.52, 17.16], [4.78, 11.93, 17.62], [4.78, 8.81, 17.62], [1.8, 11.93, 18.25], [1.8, 8.81, 18.25], [0.28, 14.52, 18.71], [3.27, 10.37, 19.3], [0.0, 8.3, 19.38], [0.0, 12.44, 19.38], [2.69, 14.52, 19.46], [5.67, 10.37, 20.05], [4.15, 12.95, 20.51], [4.15, 16.08, 20.51], [1.19, 12.96, 21.13], [1.2, 16.07, 21.11], [2.72, 10.37, 21.63], [5.65, 14.53, 22.17], [2.97, 8.3, 22.3], [2.97, 12.46, 22.3], [0.33, 10.35, 22.35], [3.26, 14.52, 22.96], [4.9, 12.07, 23.24], [4.92, 8.6, 23.23], [1.82, 11.97, 24.11], [1.75, 8.83, 24.04], [0.24, 14.54, 24.76], [3.19, 10.38, 25.34], [5.79, 8.31, 25.07], [5.81, 12.41, 25.04], [2.66, 14.54, 25.3], [5.6, 10.36, 25.56], [3.98, 12.71, 26.05], [3.95, 16.43, 26.08], [1.88, 6.25, 50.55], [1.89, 10.04, 50.55], [4.38, 10.52, 50.53], [4.37, 5.77, 50.54], [0.12, 8.14, 49.88], [3.34, 8.14, 49.46], [4.85, 9.64, 48.96], [4.84, 6.64, 48.96], [0.52, 5.76, 48.49], [0.53, 10.51, 48.49], [3.62, 10.45, 47.76], [3.61, 5.83, 47.77], [5.11, 8.14, 47.39], [1.87, 8.15, 47.14], [1.9, 16.44, 46.78], [1.86, 4.0, 47.09], [1.87, 12.28, 47.1], [4.62, 16.44, 46.77], [0.33, 14.16, 46.4], [0.33, 2.12, 46.4], [3.29, 2.26, 45.91], [3.29, 14.03, 45.91], [4.81, 6.21, 45.42], [4.82, 10.09, 45.42], [4.88, 14.93, 45.43], [4.88, 1.35, 45.43], [1.5, 10.52, 45.28], [1.5, 5.77, 45.27], [0.33, 16.44, 44.73], [3.02, 8.15, 44.63], [3.59, 16.44, 44.4], [0.41, 8.15, 44.15], [5.2, 14.09, 43.74], [5.2, 2.2, 43.74], [1.86, 1.79, 43.61], [1.86, 14.5, 43.61], [1.86, 9.64, 43.63], [1.86, 6.65, 43.62], [3.48, 5.82, 43.14], [3.48, 10.47, 43.14], [0.64, 10.48, 42.45], [0.64, 5.81, 42.45], [2.12, 8.15, 42.1], [4.84, 8.15, 41.87], [4.82, 16.44, 41.85], [4.83, 4.0, 41.86], [4.83, 12.29, 41.86], [1.58, 16.44, 41.62], [3.05, 14.1, 41.28], [3.06, 2.19, 41.28], [0.22, 2.17, 40.59], [0.22, 14.13, 40.58], [1.84, 6.21, 40.11], [1.85, 10.09, 40.11], [1.85, 14.95, 40.1], [1.85, 1.34, 40.1], [4.46, 10.49, 39.99], [4.46, 5.8, 39.99], [3.29, 16.44, 39.57], [0.05, 8.15, 39.34], [0.68, 16.44, 39.1], [3.39, 8.15, 38.86], [2.23, 14.09, 38.45], [2.22, 2.2, 38.45], [4.84, 1.79, 38.33], [4.84, 14.5, 38.33], [4.84, 9.64, 38.34], [4.83, 6.65, 38.34], [0.5, 5.82, 37.85], [0.5, 10.47, 37.86], [3.62, 10.48, 37.16], [3.62, 5.81, 37.16], [5.1, 8.15, 36.82], [1.87, 8.15, 36.59], [1.84, 16.44, 36.57], [1.85, 4.0, 36.57], [1.85, 12.29, 36.58], [4.56, 16.44, 36.34], [0.08, 14.1, 35.99], [0.08, 2.19, 35.99], [3.2, 2.17, 35.3], [3.2, 14.13, 35.3], [4.82, 6.21, 34.82], [4.82, 10.09, 34.83], [4.82, 14.95, 34.81], [4.82, 1.34, 34.82], [1.48, 10.49, 34.71], [1.48, 5.8, 34.7], [0.31, 16.44, 34.25], [3.08, 8.15, 34.04], [3.65, 16.44, 33.81], [0.4, 8.15, 33.7], [5.17, 14.07, 33.15], [5.19, 2.24, 33.18], [1.87, 1.8, 33.03], [1.88, 14.49, 32.98], [1.82, 9.66, 33.02], [1.82, 6.65, 33.02], [3.41, 5.75, 32.55], [3.41, 10.57, 32.55], [0.42, 10.4, 32.01], [0.42, 5.91, 32.0], [2.11, 8.16, 31.67], [4.79, 8.15, 31.64], [4.87, 16.44, 31.35], [4.85, 4.03, 31.38], [4.85, 12.27, 31.34], [1.68, 16.4, 31.1], [3.17, 14.02, 30.37], [3.26, 2.11, 30.65], [0.41, 2.22, 30.26], [0.29, 14.13, 30.15], [1.82, 14.97, 29.44], [1.92, 1.32, 29.59], [3.28, 16.43, 29.04], [0.59, 16.52, 28.7], [1.85, 14.25, 27.68], [2.19, 2.22, 27.93], [4.93, 1.87, 28.1], [4.8, 14.52, 28.0]], "largest_force_eV_per_A": 0.007}, "notes_on_the_results": {"warnings": ["Ba₄Ta₂O₉'s bare levels, and so the dipole, are those of its partly filled plane, and may be far from a real surface's. So may the line-up, where the crystals hardly bond."]}, "run_times": ["structure search with the learned potential PET-MAD and D3 (260 atoms): 590 s on 16 vCPUs (AMD EPYC).", "r²SCAN+rVV10 potentials and edges of a bulk crystal in our DFT code (20 atoms): 13 s on 16 vCPUs (AMD EPYC).", "HSE06 band edges of a bulk crystal in our DFT code (20 atoms): 108 s on 60 vCPUs (AMD EPYC).", "r²SCAN+rVV10 potentials and edges of a bulk crystal in our DFT code (30 atoms): 9 s on 16 vCPUs (AMD EPYC).", "HSE06 band edges of a bulk crystal in our DFT code (30 atoms): 21 s on 60 vCPUs (AMD EPYC).", "r²SCAN+rVV10 relaxation of a slab in our DFT code, 2 runs (260 atoms): 2,651 to 4,338 s each on 60 vCPUs (Intel Xeon).", "r²SCAN+rVV10 single point of a slab in our DFT code (260 atoms): 856 s on 60 vCPUs (Intel Xeon).", "r²SCAN+rVV10 relaxation of a slab in our DFT code (140 atoms): 1,424 s on 16 vCPUs (AMD EPYC).", "r²SCAN+rVV10 single point of a slab in our DFT code (140 atoms): 313 s on 16 vCPUs (AMD EPYC).", "r²SCAN+rVV10 relaxation of a slab in our DFT code (120 atoms): 160 s on 16 vCPUs (AMD EPYC).", "r²SCAN+rVV10 single point of a slab in our DFT code (120 atoms): 90 s on 16 vCPUs (AMD EPYC)."]}